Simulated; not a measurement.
{"formula": "Sr2WN3", "space_group": "P-1", "property": "elastic stiffness", "method": {"name": "r²SCAN, from the stresses under strains of about 1% with the atoms relaxed, at 0 K", "program": "dft", "known_error": "In our tests of r²SCAN on semiconductors and insulators without moments, the bulk modulus was typically 6% from the measured one (167 crystals), and the shear modulus 4%, mostly too high (57)."}, "notes": ["The constants are the independent ones, in Voigt's notation, with x along a and y in the plane of a and b.", "The first three moduli are a polycrystal's, as Hill's means of Reuss's and Voigt's bounds, and they give the sound speeds and the Debye temperature. The hydrostatic bulk modulus is a single crystal's, in the limit of zero pressure. The minimum conductivity is Cahill's estimate of what vibrations alone would carry in the same solid fully disordered, at high temperature, and isn't the crystal's.", "An elastically stable crystal can still have unstable vibrations.", "The values leave out spin–orbit coupling.", "The remaining notes are on the crystal's structure and ground state.", "The gap in r²SCAN is typically 20 to 30% too narrow, by our tests."], "values": {"bulk_modulus_GPa": 88.2, "shear_modulus_GPa": 39.6, "young_modulus_GPa": 103, "poisson_ratio": 0.3, "elastically_stable": true, "elastic_constants_GPa": {"C11": 120, "C12": 64.4, "C13": 50.8, "C22": 172, "C23": 64.3, "C33": 160, "C44": 48.1, "C55": 30.0, "C66": 38.9, "C14": 2.7, "C15": -4.9, "C16": -7.2, "C24": -1.6, "C25": -1.7, "C26": 4.3, "C34": 14.1, "C35": 4.4, "C36": 2.7, "C45": -2.6, "C46": -3.1, "C56": -5.9}, "density_g_per_cm3": 6.42, "hydrostatic_bulk_modulus_GPa": 86.3, "bulk_modulus_bounds_GPa": [86.3, 90.1], "shear_modulus_bounds_GPa": [37.7, 41.6], "universal_anisotropy_index": 0.56, "bulk_over_shear_modulus": 2.23, "young_moduli_along_x_y_z_GPa": [86.8, 126, 122], "linear_compressibilities_along_x_y_z_per_TPa": [5.65, 2.33, 3.6], "longitudinal_sound_speed_km_per_s": 4.69, "transverse_sound_speed_km_per_s": 2.48, "mean_sound_speed_km_per_s": 2.78, "debye_temperature_K": 320, "minimum_lattice_thermal_conductivity_W_per_m_K": 0.8}, "structure": {"cell": {"a": 5.939, "b": 6.154, "c": 6.884, "alpha": 72.69, "beta": 68.51, "gamma": 63.92}, "sites": [["Sr", "2i", 0.0822, 0.1923, 0.1815], ["Sr", "2i", 0.3457, 0.5648, 0.2892], ["W", "2i", 0.3482, 0.0629, 0.6935], ["N", "2i", 0.0988, 0.3662, 0.7548], ["N", "2i", 0.3129, 0.9036, 0.4917], ["N", "2i", 0.4106, 0.829, 0.9239]], "relaxed_in": "r²SCAN", "starting_structure": "a guess, made by putting other elements into another crystal's structure, and relaxing or resizing it with learned potentials"}, "ground_state": {"method": "r²SCAN", "program": "dft", "energy_above_hull_meV_per_atom": 31, "magnetic_order": "none"}, "run_times": {"this_property": ["r²SCAN relaxation in a fixed cell for the elastic constants, 13 runs (12 atoms, 100 k-points): from 11 s (4 steps) to 19 s (6 steps) on 16 vCPUs (AMD EPYC), summing to 3.4 min."]}}